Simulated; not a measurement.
{"series": "Clusters of 3 atoms on bare monoclinic HfO₂(-111)", "what_changes": "the metal", "about": "These values are gathered from the members' own records, and the series may have further members that aren't given here. A pair of members is compared in the methods that have both. The methods disagree on it if two put it in opposite orders, each by more than any stated margin, and it's otherwise too close to tell if one is within that margin. Signs are counted likewise. A percentage is null where the mean size is within the margin. Agreement between methods doesn't show that they're right.", "quantities": [{"quantity": "heaped less flat, for the whole cluster (positive if flat is lower), in eV", "methods_and_checks": ["Slab DFT in our DFT code, on the lowest flat and heaped clusters that a search with learned potentials and DFT found. Each semilocal method relaxed those, and any hybrid's or VASP's values are single points. A positive binding is a gain. One that breaks or much stretches a bond of the slab counts as reacted, and is used only where no other was found, or where most clusters react. A cluster is heaped if an atom sits on top of others, or stands over 1.2 Å above one and clearly further from the slab, so an upright one counts. Any other is called flat, and can be tilted, puckered or even three-dimensional. Either may be a saddle. This method missed our own marks against measurements. In r²SCAN+rVV10, dimers' binding on metals had a median error of 47% (0.09 eV; always guessing the measured median gives 34%), too strong in 6 of 14, with the right sign in 10 of 11 changes over 0.1 eV. Lone atoms' binding, nearly all on metals, had a median error of 26% (0.53 eV; always guessing the measured median gives 15%), too strong in 21 of 26, with the right sign in 48 of 62 changes over 0.1 eV. Whether the flat cluster of six is the lower gave the observed wetting in 50 of 59 pairs, and wrongly said 'wets' in 9 and 'does not wet' in 0, while guessing that metals alone are wetted gets 50. No nitride, silica or passivated face was among these. The search can miss a form's lowest cluster, and the slab, its mesh or a sheet's cell can be too small. A search of twice the effort from another seed, on 25 random pairs whose surface mostly stays intact, ended over 0.1 eV lower for 8 of 129 structures and as much higher for 1 (by at most 1.2 eV, or 11% of that one's binding against free atoms). It found 6 forms that the first hadn't, and missed 3. With a denser mesh (and a metal one layer thicker) or a wider sheet, the binding per atom of 12 clusters of four against free atoms moved by at most 0.09 eV (2%). Heaped less flat moved by at most 0.11 eV (10% of its mean size), but for one case whose new search missed the lowest heap, by 2.0 eV."], "members": [{"member": "Ag", "r²SCAN+rVV10": 0.32, "PBEsol": 0.2, "rev-vdW-DF2": 0.13}, {"member": "Al", "note": "Its own record lists doubts.", "r²SCAN+rVV10": 0.39, "PBEsol": 0.28, "rev-vdW-DF2": 0.32}, {"member": "Au", "r²SCAN+rVV10": 0.12, "PBEsol": 0.15, "rev-vdW-DF2": 0.02}, {"member": "Bi", "note": "In PBEsol its lone adatom is another, from a wider search.", "r²SCAN+rVV10": 1.3, "PBEsol": 1.3, "rev-vdW-DF2": 1.22}, {"member": "Co", "note": "Its own record lists doubts.", "r²SCAN+rVV10": 0.74, "PBEsol": 0.39, "rev-vdW-DF2": 0.37}, {"member": "Cu", "r²SCAN+rVV10": 0.45, "PBEsol": 0.38, "rev-vdW-DF2": 0.28}, {"member": "Fe", "note": "Its own record lists doubts.", "r²SCAN+rVV10": 0.96, "PBEsol": 0.59, "rev-vdW-DF2": 0.47}, {"member": "In", "r²SCAN+rVV10": 0.69, "PBEsol": 0.55, "rev-vdW-DF2": 0.52}, {"member": "Ir", "note": "A reacted structure lies 0.4 eV lower in r²SCAN+rVV10. In rev-vdW-DF2 its lone adatom is another, from a wider search. Its own record lists doubts.", "r²SCAN+rVV10": -0.69, "PBEsol": -0.84, "rev-vdW-DF2": -0.82}, {"member": "Mg", "note": "Its own record lists doubts.", "r²SCAN+rVV10": 0.69, "PBEsol": 0.69, "rev-vdW-DF2": 0.51}, {"member": "Mn", "note": "Its own record lists doubts.", "r²SCAN+rVV10": 0.73, "PBEsol": 0.53, "rev-vdW-DF2": 0.29}, {"member": "Nb", "note": "Its own record lists doubts.", "r²SCAN+rVV10": 2.09, "PBEsol": 2.07, "rev-vdW-DF2": 1.94}, {"member": "Ni", "note": "Its own record lists doubts.", "r²SCAN+rVV10": 0.39, "rev-vdW-DF2": 0.12}, {"member": "Pd", "note": "Its own record lists doubts.", "r²SCAN+rVV10": 0.41, "PBEsol": 0.14, "rev-vdW-DF2": 0.09}, {"member": "Pt", "note": "Its own record lists doubts.", "r²SCAN+rVV10": -0.43, "PBEsol": -0.61, "rev-vdW-DF2": -0.43}, {"member": "Re", "note": "Its flat form's atoms differ in height by 0.8 Å, so that form isn't a level layer. Its own record lists doubts.", "r²SCAN+rVV10": 0.21, "PBEsol": 0.28, "rev-vdW-DF2": 0.26}, {"member": "Rh", "note": "Its own record lists doubts.", "r²SCAN+rVV10": 0.37, "PBEsol": 0.13, "rev-vdW-DF2": -0.05}, {"member": "Ru", "note": "Its flat form's atoms differ in height by 1.0 Å, so that form isn't a level layer. Its own record lists doubts.", "r²SCAN+rVV10": -0.14, "PBEsol": 0.48, "rev-vdW-DF2": 0.34}, {"member": "Sb", "note": "In PBEsol its lone adatom is another, from a wider search.", "r²SCAN+rVV10": 1.09, "PBEsol": 0.98, "rev-vdW-DF2": 1.0}, {"member": "Ta", "note": "Its own record lists doubts.", "r²SCAN+rVV10": 2.34, "PBEsol": 2.47, "rev-vdW-DF2": 2.25}, {"member": "Ti", "note": "In PBEsol its lone adatom is another, from a wider search. Its own record lists doubts.", "r²SCAN+rVV10": 1.54, "PBEsol": 1.76, "rev-vdW-DF2": 1.6}, {"member": "W", "note": "Its flat form's atoms differ in height by 0.8 Å, so that form isn't a level layer. Its own record lists doubts.", "r²SCAN+rVV10": 0.52, "PBEsol": 0.28, "rev-vdW-DF2": 0.23}, {"member": "Zn", "note": "Its own record lists doubts.", "r²SCAN+rVV10": 0.7, "PBEsol": 0.52, "rev-vdW-DF2": 0.24}], "agreement": {"margin": 0.05, "all methods": {"on_each_member's_sign": {"agree": 20, "disagree": 1, "too_close_to_tell": 2}, "on_each_pair's_order": {"agree": 197, "disagree": 23, "too_close_to_tell": 33}}, "rev-vdW-DF2 against r²SCAN+rVV10": {"on_each_member's_sign": {"agree": 20, "disagree": 1, "too_close_to_tell": 2}, "on_each_pair's_order": {"agree": 201, "disagree": 16, "too_close_to_tell": 36}, "mean_difference": -0.169, "mean_absolute_difference_as_percent_of_the_mean_size": 29.3, "mean_absolute_difference_in_changes_between_members_as_percent_of_their_mean_size": 29.9}, "PBEsol against r²SCAN+rVV10": {"on_each_member's_sign": {"agree": 21, "disagree": 1}, "on_each_pair's_order": {"agree": 191, "disagree": 15, "too_close_to_tell": 25}, "mean_difference": -0.0764, "mean_absolute_difference_as_percent_of_the_mean_size": 22.6, "mean_absolute_difference_in_changes_between_members_as_percent_of_their_mean_size": 28.2}}}, {"quantity": "binding per atom, against lone adatoms, in eV", "methods_and_checks": ["Slab DFT in our DFT code, on the lowest flat and heaped clusters that a search with learned potentials and DFT found. Each semilocal method relaxed those, and any hybrid's or VASP's values are single points. A positive binding is a gain. One that breaks or much stretches a bond of the slab counts as reacted, and is used only where no other was found, or where most clusters react. A cluster is heaped if an atom sits on top of others, or stands over 1.2 Å above one and clearly further from the slab, so an upright one counts. Any other is called flat, and can be tilted, puckered or even three-dimensional. Either may be a saddle. This method missed our own marks against measurements. In r²SCAN+rVV10, dimers' binding on metals had a median error of 47% (0.09 eV; always guessing the measured median gives 34%), too strong in 6 of 14, with the right sign in 10 of 11 changes over 0.1 eV. Lone atoms' binding, nearly all on metals, had a median error of 26% (0.53 eV; always guessing the measured median gives 15%), too strong in 21 of 26, with the right sign in 48 of 62 changes over 0.1 eV. Whether the flat cluster of six is the lower gave the observed wetting in 50 of 59 pairs, and wrongly said 'wets' in 9 and 'does not wet' in 0, while guessing that metals alone are wetted gets 50. No nitride, silica or passivated face was among these. The search can miss a form's lowest cluster, and the slab, its mesh or a sheet's cell can be too small. A search of twice the effort from another seed, on 25 random pairs whose surface mostly stays intact, ended over 0.1 eV lower for 8 of 129 structures and as much higher for 1 (by at most 1.2 eV, or 11% of that one's binding against free atoms). It found 6 forms that the first hadn't, and missed 3. With a denser mesh (and a metal one layer thicker) or a wider sheet, the binding per atom of 12 clusters of four against free atoms moved by at most 0.09 eV (2%). Heaped less flat moved by at most 0.11 eV (10% of its mean size), but for one case whose new search missed the lowest heap, by 2.0 eV."], "members": [{"member": "Ag", "r²SCAN+rVV10": 0.82, "PBEsol": 0.92, "rev-vdW-DF2": 0.82}, {"member": "Al", "note": "Its own record lists doubts.", "r²SCAN+rVV10": 0.32, "PBEsol": 0.35, "rev-vdW-DF2": 0.3}, {"member": "Au", "r²SCAN+rVV10": 0.9, "PBEsol": 1.04, "rev-vdW-DF2": 0.92}, {"member": "Bi", "note": "In PBEsol its lone adatom is another, from a wider search.", "r²SCAN+rVV10": 1.14, "PBEsol": 1.24, "rev-vdW-DF2": 1.22}, {"member": "Co", "note": "Its own record lists doubts.", "r²SCAN+rVV10": 0.9, "PBEsol": 1.43, "rev-vdW-DF2": 1.32}, {"member": "Cu", "r²SCAN+rVV10": 0.83, "PBEsol": 0.96, "rev-vdW-DF2": 0.86}, {"member": "Fe", "note": "Its own record lists doubts.", "r²SCAN+rVV10": 0.81, "PBEsol": 1.3, "rev-vdW-DF2": 1.18}, {"member": "In", "r²SCAN+rVV10": 0.41, "PBEsol": 0.46, "rev-vdW-DF2": 0.4}, {"member": "Ir", "note": "A reacted structure lies 0.4 eV lower in r²SCAN+rVV10. In rev-vdW-DF2 its lone adatom is another, from a wider search. Its own record lists doubts.", "r²SCAN+rVV10": 1.7, "PBEsol": 1.9, "rev-vdW-DF2": 1.78}, {"member": "Mg", "note": "Its own record lists doubts.", "r²SCAN+rVV10": 0.27, "PBEsol": 0.27, "rev-vdW-DF2": 0.16}, {"member": "Mn", "note": "Its own record lists doubts.", "r²SCAN+rVV10": 0.42, "PBEsol": 0.66, "rev-vdW-DF2": 0.47}, {"member": "Mo", "note": "Its flat form's atoms differ in height by 1.0 Å, so that form isn't a level layer. Its own record lists doubts.", "r²SCAN+rVV10": 1.91, "PBEsol": 2.76, "rev-vdW-DF2": 2.52}, {"member": "Nb", "note": "Its own record lists doubts.", "r²SCAN+rVV10": 1.77, "PBEsol": 2.26, "rev-vdW-DF2": 2.16}, {"member": "Ni", "note": "Its own record lists doubts.", "r²SCAN+rVV10": 0.89, "PBEsol": 1.12, "rev-vdW-DF2": 1.08}, {"member": "Pd", "note": "Its own record lists doubts.", "r²SCAN+rVV10": 0.4, "PBEsol": 0.38, "rev-vdW-DF2": 0.33}, {"member": "Pt", "note": "Its own record lists doubts.", "r²SCAN+rVV10": 1.13, "PBEsol": 1.1, "rev-vdW-DF2": 1.07}, {"member": "Re", "note": "Its flat form's atoms differ in height by 0.8 Å, so that form isn't a level layer. Its own record lists doubts.", "r²SCAN+rVV10": 2.32, "PBEsol": 2.4, "rev-vdW-DF2": 2.41}, {"member": "Rh", "note": "Its own record lists doubts.", "r²SCAN+rVV10": 0.84, "PBEsol": 0.88, "rev-vdW-DF2": 0.79}, {"member": "Ru", "note": "Its flat form's atoms differ in height by 1.0 Å, so that form isn't a level layer. Its own record lists doubts.", "r²SCAN+rVV10": 1.23, "PBEsol": 1.2, "rev-vdW-DF2": 1.18}, {"member": "Sb", "note": "In PBEsol its lone adatom is another, from a wider search.", "r²SCAN+rVV10": 1.21, "PBEsol": 1.26, "rev-vdW-DF2": 1.25}, {"member": "Ta", "note": "Its own record lists doubts.", "r²SCAN+rVV10": 2.0, "PBEsol": 2.22, "rev-vdW-DF2": 2.1}, {"member": "Ti", "note": "In PBEsol its lone adatom is another, from a wider search. Its own record lists doubts.", "r²SCAN+rVV10": 0.74, "PBEsol": 1.16, "rev-vdW-DF2": 1.09}, {"member": "W", "note": "Its flat form's atoms differ in height by 0.8 Å, so that form isn't a level layer. Its own record lists doubts.", "r²SCAN+rVV10": 2.34, "PBEsol": 2.59, "rev-vdW-DF2": 2.53}, {"member": "Zn", "note": "Its own record lists doubts.", "r²SCAN+rVV10": 0.24, "PBEsol": 0.26, "rev-vdW-DF2": 0.11}], "agreement": {"margin": 0.04, "all methods": {"on_each_member's_sign": {"agree": 24, "disagree": 0}, "on_each_pair's_order": {"agree": 235, "disagree": 18, "too_close_to_tell": 23}}, "PBEsol against r²SCAN+rVV10": {"on_each_member's_sign": {"agree": 24, "disagree": 0}, "on_each_pair's_order": {"agree": 235, "disagree": 17, "too_close_to_tell": 24}, "mean_difference": 0.191, "mean_absolute_difference_as_percent_of_the_mean_size": 18.6, "mean_absolute_difference_in_changes_between_members_as_percent_of_their_mean_size": 32.5}, "rev-vdW-DF2 against r²SCAN+rVV10": {"on_each_member's_sign": {"agree": 24, "disagree": 0}, "on_each_pair's_order": {"agree": 237, "disagree": 14, "too_close_to_tell": 25}, "mean_difference": 0.105, "mean_absolute_difference_as_percent_of_the_mean_size": 13.7, "mean_absolute_difference_in_changes_between_members_as_percent_of_their_mean_size": 29.0}}}, {"quantity": "energy per atom over the bulk metal, in eV", "methods_and_checks": ["Slab DFT in our DFT code, on the lowest flat and heaped clusters that a search with learned potentials and DFT found. Each semilocal method relaxed those, and any hybrid's or VASP's values are single points. A positive binding is a gain. One that breaks or much stretches a bond of the slab counts as reacted, and is used only where no other was found, or where most clusters react. A cluster is heaped if an atom sits on top of others, or stands over 1.2 Å above one and clearly further from the slab, so an upright one counts. Any other is called flat, and can be tilted, puckered or even three-dimensional. Either may be a saddle. This method missed our own marks against measurements. In r²SCAN+rVV10, dimers' binding on metals had a median error of 47% (0.09 eV; always guessing the measured median gives 34%), too strong in 6 of 14, with the right sign in 10 of 11 changes over 0.1 eV. Lone atoms' binding, nearly all on metals, had a median error of 26% (0.53 eV; always guessing the measured median gives 15%), too strong in 21 of 26, with the right sign in 48 of 62 changes over 0.1 eV. Whether the flat cluster of six is the lower gave the observed wetting in 50 of 59 pairs, and wrongly said 'wets' in 9 and 'does not wet' in 0, while guessing that metals alone are wetted gets 50. No nitride, silica or passivated face was among these. The search can miss a form's lowest cluster, and the slab, its mesh or a sheet's cell can be too small. A search of twice the effort from another seed, on 25 random pairs whose surface mostly stays intact, ended over 0.1 eV lower for 8 of 129 structures and as much higher for 1 (by at most 1.2 eV, or 11% of that one's binding against free atoms). It found 6 forms that the first hadn't, and missed 3. With a denser mesh (and a metal one layer thicker) or a wider sheet, the binding per atom of 12 clusters of four against free atoms moved by at most 0.09 eV (2%). Heaped less flat moved by at most 0.11 eV (10% of its mean size), but for one case whose new search missed the lowest heap, by 2.0 eV."], "members": [{"member": "Ag", "r²SCAN+rVV10": 1.37, "PBEsol": 1.4, "rev-vdW-DF2": 1.26}, {"member": "Al", "note": "Its own record lists doubts.", "r²SCAN+rVV10": 1.0, "PBEsol": 1.07, "rev-vdW-DF2": 0.9}, {"member": "Au", "r²SCAN+rVV10": 1.43, "PBEsol": 1.45, "rev-vdW-DF2": 1.31}, {"member": "Co", "note": "Its own record lists doubts.", "r²SCAN+rVV10": 1.91, "PBEsol": 2.28, "rev-vdW-DF2": 2.08}, {"member": "Cu", "r²SCAN+rVV10": 1.63, "PBEsol": 1.64, "rev-vdW-DF2": 1.47}, {"member": "Fe", "note": "Its own record lists doubts.", "r²SCAN+rVV10": 2.02, "PBEsol": 2.25, "rev-vdW-DF2": 2.09}, {"member": "Ir", "note": "A reacted structure lies 0.4 eV lower in r²SCAN+rVV10. In rev-vdW-DF2 its lone adatom is another, from a wider search. Its own record lists doubts.", "r²SCAN+rVV10": 2.88, "PBEsol": 2.97, "rev-vdW-DF2": 2.8}, {"member": "Mg", "note": "Its own record lists doubts.", "r²SCAN+rVV10": 0.56, "PBEsol": 0.59, "rev-vdW-DF2": 0.45}, {"member": "Mo", "note": "Its flat form's atoms differ in height by 1.0 Å, so that form isn't a level layer. Its own record lists doubts.", "r²SCAN+rVV10": 2.89, "PBEsol": 2.93, "rev-vdW-DF2": 2.82}, {"member": "Nb", "note": "Its own record lists doubts.", "r²SCAN+rVV10": 2.24, "PBEsol": 2.33, "rev-vdW-DF2": 2.25}, {"member": "Ni", "note": "Its own record lists doubts.", "r²SCAN+rVV10": 1.78, "PBEsol": 1.94, "rev-vdW-DF2": 1.81}, {"member": "Pd", "note": "Its own record lists doubts.", "r²SCAN+rVV10": 1.66, "PBEsol": 1.75, "rev-vdW-DF2": 1.65}, {"member": "Pt", "note": "Its own record lists doubts.", "r²SCAN+rVV10": 1.88, "PBEsol": 1.92, "rev-vdW-DF2": 1.79}, {"member": "Re", "note": "Its flat form's atoms differ in height by 0.8 Å, so that form isn't a level layer. Its own record lists doubts.", "r²SCAN+rVV10": 3.58, "PBEsol": 3.67, "rev-vdW-DF2": 3.48}, {"member": "Rh", "note": "Its own record lists doubts.", "r²SCAN+rVV10": 2.26, "PBEsol": 2.55, "rev-vdW-DF2": 2.44}, {"member": "Ru", "note": "Its flat form's atoms differ in height by 1.0 Å, so that form isn't a level layer. Its own record lists doubts.", "r²SCAN+rVV10": 2.95, "PBEsol": 3.17, "rev-vdW-DF2": 3.02}, {"member": "Ta", "note": "Its own record lists doubts.", "r²SCAN+rVV10": 2.74, "PBEsol": 2.74, "rev-vdW-DF2": 2.63}, {"member": "Ti", "note": "In PBEsol its lone adatom is another, from a wider search. Its own record lists doubts.", "r²SCAN+rVV10": 1.35, "PBEsol": 1.49, "rev-vdW-DF2": 1.4}, {"member": "W", "note": "Its flat form's atoms differ in height by 0.8 Å, so that form isn't a level layer. Its own record lists doubts.", "r²SCAN+rVV10": 3.74, "PBEsol": 3.74, "rev-vdW-DF2": 3.57}, {"member": "Zn", "note": "Its own record lists doubts.", "r²SCAN+rVV10": 0.91, "PBEsol": 0.95, "rev-vdW-DF2": 0.74}], "agreement": {"margin": 0.04, "all methods": {"on_each_member's_sign": {"agree": 20, "disagree": 0}, "on_each_pair's_order": {"agree": 182, "disagree": 1, "too_close_to_tell": 7}}, "PBEsol against r²SCAN+rVV10": {"on_each_member's_sign": {"agree": 20, "disagree": 0}, "on_each_pair's_order": {"agree": 182, "disagree": 0, "too_close_to_tell": 8}, "mean_difference": 0.102, "mean_absolute_difference_as_percent_of_the_mean_size": 5.0, "mean_absolute_difference_in_changes_between_members_as_percent_of_their_mean_size": 11.0}, "rev-vdW-DF2 against r²SCAN+rVV10": {"on_each_member's_sign": {"agree": 20, "disagree": 0}, "on_each_pair's_order": {"agree": 182, "disagree": 1, "too_close_to_tell": 7}, "mean_difference": -0.041, "mean_absolute_difference_as_percent_of_the_mean_size": 4.9, "mean_absolute_difference_in_changes_between_members_as_percent_of_their_mean_size": 11.9}}}]}